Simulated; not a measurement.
{"formula": "Y3MgNi14", "space_group": "R3m", "property": "orbital make-up of the electronic states", "method": {"name": "r²SCAN, with Löwdin's projections of the states", "program": "our DFT code", "known_error": "In our tests on 61 crystals, our DFT code and VASP agreed within 0.05 eV on a centre and 1 point on a share nine times in ten, but another choice of orbitals often changes a share by 10 to 60% of itself, and typically moves a centre by 0.1 eV, or by 0.3 for an early metal's d and 0.7 for a metal's p."}, "notes": ["Our DFT code projects the states on free atoms' orbitals, made orthogonal by Löwdin's method, and our own script averages over energy, so counts and shares are approximate.", "A shell's centre is the mean energy of the middle 80% of its filled states, over all its element's atoms, and its marks are the means around their 10% and 90% points. Its count includes its share of the bonds, so a formally empty shell has one too.", "Energies are from the Fermi level, and states are counted down to −12 eV, or −17 for Y 4d. A shell may have gaps between its marks, so its centre is a mean and needn't be a level. Weight in a distant band can pull a mark far out, and the centre too.", "Densities of states are of both spins, and are converged to about 5%, except beside narrow peaks and in dips. Those at the Fermi level are averaged over about 0.1 eV, so beside a steep edge they take in its tail.", "The rest of the states lies in shells that aren't named, such as most elements' outer s, or in no orbital, as between the atoms. Most metals' empty p shells aren't projected on, so their neighbours' counts and shares take in part of that weight.", "The d shell of Y is wide enough to take in part of the neighbours' states, so its weight in the filled states and at the Fermi level can be too high."], "caution": "The crystal's structure or ground state is in some doubt; see the notes after the results.", "structure": {"cell": {"a": 4.86, "c": 35.54}, "sites": [["Y", "3a", 0, 0, 0], ["Y", "3a", 0, 0, 0.0997], ["Y", "3a", 0, 0, 0.2054], ["Mg", "3a", 0, 0, 0.2978], ["Ni", "3a", 0, 0, 0.4285], ["Ni", "3a", 0, 0, 0.539], ["Ni", "3a", 0, 0, 0.6501], ["Ni", "3a", 0, 0, 0.7617], ["Ni", "3a", 0, 0, 0.8727], ["Ni", "9b", 0.1657, 0.8343, 0.3737], ["Ni", "9b", 0.1668, 0.8332, 0.4841], ["Ni", "9b", 0.1668, 0.8332, 0.5944]], "relaxed_in": "r²SCAN", "starting_structure": "a guess, made by putting other elements into another crystal's structure, and relaxing or resizing it with learned potentials"}, "values": {"filled_shells": {"Y 4d": {"electrons_per_atom": 2.4, "centre_eV": -2.79, "lower_mark_eV": -4.9, "upper_mark_eV": -0.8}, "Ni 3d": {"electrons_per_atom": 8.9, "centre_eV": -1.95, "lower_mark_eV": -3.5, "upper_mark_eV": -0.6}}, "states_at_the_fermi_level_per_eV_per_atom": 0.79, "mean_states_per_eV_per_atom_in_ranges_from_the_fermi_level": {"−1.5 to 0 eV": 1.9, "−0.3 to 0 eV": 0.83, "0 to 0.3 eV": 0.71, "0 to 1.5 eV": 0.57}, "shares_at_the_fermi_level_percent": {"Ni 3d": 77, "Y 4d": 8, "the rest": 15}, "states_at_the_fermi_level_per_eV_per_atom_of_its_element": {"Y 4d": 0.36, "Ni 3d": 0.79}}, "ground_state": {"method": "r²SCAN", "program": "our DFT code", "energy_above_hull_meV_per_atom": 3, "magnetic_order": "ferromagnetic", "kind_of_order_is_decided_in_this_method": false}, "notes_on_the_results": {"notes": ["Within 1.5 eV of the Fermi level the density of states, per eV and atom and averaged over about 0.1 eV, is highest (2.80) at −0.95 eV. Within 1.5 eV of the Fermi level it is lowest (0.39) at +0.65 eV.", "The remaining notes are on the crystal's structure and ground state.", "The magnetic order is undecided, since the lowest states are too close to rank with confidence. DFT often gives a metal weak moments that the real one lacks, so this one's may not be real."]}, "run_times": {"this_property": ["Our DFT code, r²SCAN single point with density of states (18 atoms, 9×9×9 k-mesh, 16×16×16 k-mesh for the density of states, spin-polarised): 17 min on 16 vCPUs (AMD EPYC)."]}}